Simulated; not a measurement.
{"formula": "Hf6SiBi2", "space_group": "P-62m", "property": "plasma frequency and Fermi velocity", "method": {"name": "r²SCAN", "program": "The DFT code and BoltzTraP2 26.3.1", "known_error": "In our tests on 28 metals, its plasma frequencies missed the measured ones by 13% in the median and were mostly too high, most of all in the magnets Fe and FeSn, at 1.7 and 2.6 times the measured."}, "notes": ["BoltzTraP2 interpolated the bands from 228 irreducible k-points. The sums over the Fermi surface are at 300 K, without spin–orbit coupling. The plasma frequency is Drude's, unscreened. All electrons are taken to have one mean free path λ, which isn't calculated. Correlations that make electrons heavier are left out."], "values": {"plasma_frequency_eV": 2.01, "rms_fermi_velocity_1e5_m_per_s": 2.66, "resistivity_times_mean_free_path_1e-16_ohm_m2": 34.5, "lowest_plasma_frequency_eV": 1.99, "highest_plasma_frequency_eV": 2.04, "resistivity_times_mean_free_path_along_best_axis_1e-16_ohm_m2": 34.2, "resistivity_times_mean_free_path_along_worst_axis_1e-16_ohm_m2": 35.1}, "structure": {"cell": {"a": 7.571, "c": 3.921}, "sites": [["Hf", "3f", 0.3817, 0, 0], ["Hf", "3g", 0.7643, 0, 0.5], ["Si", "1a", 0, 0, 0], ["Bi", "2d", "1/3", "2/3", 0.5]], "relaxed_in": "r²SCAN", "starting_structure": "a guess, made by putting other elements into another crystal's structure, and relaxing or resizing it with learned potentials"}, "ground_state": {"method": "r²SCAN", "program": "dft", "energy_above_hull_meV_per_atom": 0, "magnetic_order": "none"}, "notes_on_the_results": {"notes": ["The plasma frequency is 1.99 eV in the ab plane and 2.04 along c, with a root mean square of 2.01. On their own k-mesh, these sums have 0.47 states per eV and atom at the Fermi level.", "The resistivity times λ is 34.2 × 10⁻¹⁶ Ω m² in the ab plane and 35.1 along c, with a harmonic mean of 34.5."]}, "run_times": {"this_property": ["r²SCAN single point with band energies, 2 runs (9 atoms, 270 k-points): 29 s (bands at 108 k-points) and 72 s (bands at 49 k-points) on 4 vCPUs.", "r²SCAN single point with band energies, 3 runs (9 atoms, 270 k-points): from 19 s (bands at 228 k-points) to 92 s (bands at 320 k-points) on 16 vCPUs, summing to 2.5 min.", "BoltzTraP2, band interpolation and Boltzmann transport, 3 runs (9 atoms, 6 bands): from 3 s (49 irreducible k-points) to 3 s (228 irreducible k-points) on 4 vCPUs (AMD EPYC), summing to 9 s.", "Together these used 47 vCPU-minutes."]}}